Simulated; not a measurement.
{"series": "Ordered monolayers: R = phenyl; bare monoclinic HfO₂(001); 3.79 molecules per nm²", "what_changes": "the head", "about": "These values are gathered from the members' own records, and the series may have further members that aren't given here. A pair of members is compared in the methods that have both. The methods disagree on it if two put it in opposite orders, each by more than any stated margin, and it's otherwise too close to tell if one is within that margin. Signs are counted likewise. A percentage is null where the mean size is within the margin. Agreement between methods doesn't show that they're right.", "quantities": [{"quantity": "the energy of the equation, per molecule, in eV", "methods_and_checks": ["Plane-wave PAW DFT in VASP 6.6.1, at 0 K with no vibrations. rev-vdW-DF2 relaxed the structures, and r²SCAN+rVV10, optB88-vdW and BEEF-vdW are single points on those. These calculations missed our marks against measured monolayers, as their changes of work function are off by 69 to 87%, mostly too negative, and their energies are unchecked. A second, harder search of 55 random layers found a packing over 0.1 eV lower for 3 of them, by up to 0.3 eV (16%). It moved their changes of work function, which depend strongly on the packing, by about 0.14 eV (12%) on average, and by up to 1.6 eV."], "members": [{"member": "R–COOH → RCOO* + H*", "note": "One of the face's O has moved by 0.8 Å under the layer, and the values include that change of the face.", "rev-vdW-DF2": -2.62, "r²SCAN+rVV10": -2.93, "optB88-vdW": -2.89, "BEEF-vdW": -1.96}, {"member": "R–NH₂ → RNH₂*", "rev-vdW-DF2": -1.6, "r²SCAN+rVV10": -1.74, "optB88-vdW": -1.84, "BEEF-vdW": -1.23}, {"member": "R–PO(OH)₂ → RPO₃H* + H*", "note": "One of the face's O has moved by 0.8 Å under the layer, and the values include that change of the face.", "rev-vdW-DF2": -3.6, "r²SCAN+rVV10": -3.99, "optB88-vdW": -3.91, "BEEF-vdW": -2.71}, {"member": "R–SH → RS* + H*", "rev-vdW-DF2": -1.6, "r²SCAN+rVV10": -1.85, "optB88-vdW": -1.78, "BEEF-vdW": -1.01}, {"member": "R–SO₃H → RSO₃* + H*", "rev-vdW-DF2": -2.84, "r²SCAN+rVV10": -3.19, "optB88-vdW": -3.16, "BEEF-vdW": -2.1}], "agreement": {"margin": 0.1, "all methods": {"on_each_member's_sign": {"agree": 5, "disagree": 0}, "on_each_pair's_order": {"agree": 9, "disagree": 1}}, "r²SCAN+rVV10 against rev-vdW-DF2": {"on_each_member's_sign": {"agree": 5, "disagree": 0}, "on_each_pair's_order": {"agree": 9, "disagree": 0, "too_close_to_tell": 1}, "mean_difference": -0.288, "mean_absolute_difference_as_percent_of_the_mean_size": 11.7, "mean_absolute_difference_in_changes_between_members_as_percent_of_their_mean_size": 11.5}, "optB88-vdW against rev-vdW-DF2": {"on_each_member's_sign": {"agree": 5, "disagree": 0}, "on_each_pair's_order": {"agree": 9, "disagree": 0, "too_close_to_tell": 1}, "mean_difference": -0.264, "mean_absolute_difference_as_percent_of_the_mean_size": 10.8, "mean_absolute_difference_in_changes_between_members_as_percent_of_their_mean_size": 6.7}, "BEEF-vdW against rev-vdW-DF2": {"on_each_member's_sign": {"agree": 5, "disagree": 0}, "on_each_pair's_order": {"agree": 9, "disagree": 0, "too_close_to_tell": 1}, "mean_difference": 0.65, "mean_absolute_difference_as_percent_of_the_mean_size": 26.5, "mean_absolute_difference_in_changes_between_members_as_percent_of_their_mean_size": 22.7}}}, {"quantity": "the change of work function, in eV", "methods_and_checks": ["Plane-wave PAW DFT in VASP 6.6.1, at 0 K with no vibrations. rev-vdW-DF2 relaxed the structures, and r²SCAN+rVV10, optB88-vdW and BEEF-vdW are single points on those. These calculations missed our marks against measured monolayers, as their changes of work function are off by 69 to 87%, mostly too negative, and their energies are unchecked. A second, harder search of 55 random layers found a packing over 0.1 eV lower for 3 of them, by up to 0.3 eV (16%). It moved their changes of work function, which depend strongly on the packing, by about 0.14 eV (12%) on average, and by up to 1.6 eV."], "members": [{"member": "R–COOH → RCOO* + H*", "note": "One of the face's O has moved by 0.8 Å under the layer, and the values include that change of the face.", "rev-vdW-DF2": -2.6, "r²SCAN+rVV10": -2.67, "optB88-vdW": -2.62, "BEEF-vdW": -2.57}, {"member": "R–NH₂ → RNH₂*", "rev-vdW-DF2": -2.12, "r²SCAN+rVV10": -2.16, "optB88-vdW": -2.14, "BEEF-vdW": -2.13}, {"member": "R–PO(OH)₂ → RPO₃H* + H*", "note": "One of the face's O has moved by 0.8 Å under the layer, and the values include that change of the face.", "rev-vdW-DF2": -2.09, "r²SCAN+rVV10": -2.12, "optB88-vdW": -2.1, "BEEF-vdW": -2.05}, {"member": "R–SH → RS* + H*", "rev-vdW-DF2": -1.63, "r²SCAN+rVV10": -1.62, "optB88-vdW": -1.62, "BEEF-vdW": -1.54}, {"member": "R–SO₃H → RSO₃* + H*", "rev-vdW-DF2": -2.16, "r²SCAN+rVV10": -2.19, "optB88-vdW": -2.18, "BEEF-vdW": -2.11}], "agreement": {"margin": 0.3, "all methods": {"on_each_member's_sign": {"agree": 5, "disagree": 0}, "on_each_pair's_order": {"agree": 7, "disagree": 0, "too_close_to_tell": 3}}, "r²SCAN+rVV10 against rev-vdW-DF2": {"on_each_member's_sign": {"agree": 5, "disagree": 0}, "on_each_pair's_order": {"agree": 7, "disagree": 0, "too_close_to_tell": 3}, "mean_difference": -0.032, "mean_absolute_difference_as_percent_of_the_mean_size": 1.7, "mean_absolute_difference_in_changes_between_members_as_percent_of_their_mean_size": 8.5}, "optB88-vdW against rev-vdW-DF2": {"on_each_member's_sign": {"agree": 5, "disagree": 0}, "on_each_pair's_order": {"agree": 7, "disagree": 0, "too_close_to_tell": 3}, "mean_difference": -0.012, "mean_absolute_difference_as_percent_of_the_mean_size": 0.8, "mean_absolute_difference_in_changes_between_members_as_percent_of_their_mean_size": 3.5}, "BEEF-vdW against rev-vdW-DF2": {"on_each_member's_sign": {"agree": 5, "disagree": 0}, "on_each_pair's_order": {"agree": 7, "disagree": 0, "too_close_to_tell": 3}, "mean_difference": 0.04, "mean_absolute_difference_as_percent_of_the_mean_size": 2.1, "mean_absolute_difference_in_changes_between_members_as_percent_of_their_mean_size": 10.9}}}]}